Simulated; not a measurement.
{"series": "Selective deposition: SiH₂(NEt₂)₂ [bis(diethylamino)silane] on a layer of each inhibitor on bare Ru(0001)", "what_changes": "the inhibitor", "about": "These values are gathered from the members' own records, and the series may have further members that aren't given here. A pair of members is compared in the methods that have both. The methods disagree on it if two put it in opposite orders, each by more than any stated margin, and it's otherwise too close to tell if one is within that margin. Signs are counted likewise. A percentage is null where the mean size is within the margin. Agreement between methods doesn't show that they're right.", "quantities": [{"quantity": "the whole precursor's adsorption energy on the full layer, in eV", "methods_and_checks": ["Plane-wave PAW DFT on slabs in the DFT code. Learned potentials proposed the structures, r²SCAN+rVV10 converged them, and any other method is a single point on those. Energies have no zero-point terms. Each member has the fastest of its searched reactions, by transition-state theory at 250 °C and 10 Pa, so the sort can change along the series. A product can fall back until its by-product leaves, or until a further step uses it up, which is assumed to take a second. An H atom that splits off an arriving molecule on a metal is assumed not to return. The layer is one packing in a small periodic cell, on an ideal slab, and a missing molecule repeats in every cell. A real layer has a range of gaps, and boundaries and dirt, and can spread aside to make room. A co-reactant can also change it, as by hydrolysing a silane's remaining ligands. So these numbers don't say whether a real film grows. No barrier in a layer has been checked against a measurement. Forty cases on layers were searched again, from another seed and with twice the effort. In r²SCAN+rVV10, 76 bound states moved by 0.06 eV on average (5% of the binding), and three were lower by 0.2 to 0.9 eV. 126 reactions' tops moved by 0.15 eV (13% of their mean distance from the gas's level): 12 were lower by 0.2 to 1.3 eV, and 14 higher by 0.2 to 1.0. So the fastest rate at 250 °C moved over a hundredfold on 17 of 75 faces. Both searches share their potentials and their rules for sites, and can miss the same path. These are calculated steps on ideal slabs, and no forecast of whether or where a film grows, even where the methods agree. A rule that we built on such steps called 22 of 50 published cases of selective deposition rightly (44%), where always saying “no selectivity” gets 25."], "members": [{"member": "BuSH [butanethiol]", "r²SCAN+rVV10": -0.61, "rev-vdW-DF2": -0.53, "optB88-vdW": -0.81}, {"member": "SiMe₃(NMe₂) [(dimethylamino)trimethylsilane]", "r²SCAN+rVV10": -0.54, "rev-vdW-DF2": -0.47, "optB88-vdW": -0.7}, {"member": "aniline", "r²SCAN+rVV10": -2.42, "rev-vdW-DF2": -1.91, "optB88-vdW": -1.94}], "agreement": {"margin": 0.1, "all methods": {"on_each_member's_sign": {"agree": 3, "disagree": 0}, "on_each_pair's_order": {"agree": 2, "disagree": 0, "too_close_to_tell": 1}}, "rev-vdW-DF2 against r²SCAN+rVV10": {"on_each_member's_sign": {"agree": 3, "disagree": 0}, "on_each_pair's_order": {"agree": 2, "disagree": 0, "too_close_to_tell": 1}, "mean_difference": 0.22, "mean_absolute_difference_as_percent_of_the_mean_size": 18.5, "mean_absolute_difference_in_changes_between_members_as_percent_of_their_mean_size": 23.4}, "optB88-vdW against r²SCAN+rVV10": {"on_each_member's_sign": {"agree": 3, "disagree": 0}, "on_each_pair's_order": {"agree": 2, "disagree": 0, "too_close_to_tell": 1}, "mean_difference": 0.04, "mean_absolute_difference_as_percent_of_the_mean_size": 23.5, "mean_absolute_difference_in_changes_between_members_as_percent_of_their_mean_size": 36.2}}}, {"quantity": "the energy of the fastest reaction's top on the full layer, from the reactants, in eV", "methods_and_checks": ["Plane-wave PAW DFT on slabs in the DFT code. Learned potentials proposed the structures, r²SCAN+rVV10 converged them, and any other method is a single point on those. Energies have no zero-point terms. Each member has the fastest of its searched reactions, by transition-state theory at 250 °C and 10 Pa, so the sort can change along the series. A product can fall back until its by-product leaves, or until a further step uses it up, which is assumed to take a second. An H atom that splits off an arriving molecule on a metal is assumed not to return. The layer is one packing in a small periodic cell, on an ideal slab, and a missing molecule repeats in every cell. A real layer has a range of gaps, and boundaries and dirt, and can spread aside to make room. A co-reactant can also change it, as by hydrolysing a silane's remaining ligands. So these numbers don't say whether a real film grows. No barrier in a layer has been checked against a measurement. Forty cases on layers were searched again, from another seed and with twice the effort. In r²SCAN+rVV10, 76 bound states moved by 0.06 eV on average (5% of the binding), and three were lower by 0.2 to 0.9 eV. 126 reactions' tops moved by 0.15 eV (13% of their mean distance from the gas's level): 12 were lower by 0.2 to 1.3 eV, and 14 higher by 0.2 to 1.0. So the fastest rate at 250 °C moved over a hundredfold on 17 of 75 faces. Both searches share their potentials and their rules for sites, and can miss the same path. These are calculated steps on ideal slabs, and no forecast of whether or where a film grows, even where the methods agree. A rule that we built on such steps called 22 of 50 published cases of selective deposition rightly (44%), where always saying “no selectivity” gets 25."], "members": [{"member": "BuSH [butanethiol]", "note": "SiH₂(NEt₂)₂ → C₈H₂₁N₂Si* + H*, by C–H scission. Somewhere on its path inhibitors have moved across the face, with no barrier calculated for that.", "r²SCAN+rVV10": 2.25, "rev-vdW-DF2": 2.69, "optB88-vdW": 2.4}, {"member": "SiMe₃(NMe₂) [(dimethylamino)trimethylsilane]", "note": "SiH₂(NEt₂)₂ → SiH(NEt₂)₂* + H*. Its top is a constrained structure, and no saddle. Somewhere on its path inhibitors have moved across the face, with no barrier calculated for that.", "r²SCAN+rVV10": 0.07, "rev-vdW-DF2": 0.22, "optB88-vdW": -0.3}, {"member": "aniline", "note": "SiH₂(NEt₂)₂ → SiH(NEt₂)₂* + H*.", "r²SCAN+rVV10": -2.39, "rev-vdW-DF2": -1.9, "optB88-vdW": -1.92}], "agreement": {"margin": 0.1, "all methods": {"on_each_member's_sign": {"agree": 2, "disagree": 1}, "on_each_pair's_order": {"agree": 3, "disagree": 0}}, "rev-vdW-DF2 against r²SCAN+rVV10": {"on_each_member's_sign": {"agree": 2, "disagree": 0, "too_close_to_tell": 1}, "on_each_pair's_order": {"agree": 3, "disagree": 0}, "mean_difference": 0.36, "mean_absolute_difference_as_percent_of_the_mean_size": 22.9, "mean_absolute_difference_in_changes_between_members_as_percent_of_their_mean_size": 7.3}, "optB88-vdW against r²SCAN+rVV10": {"on_each_member's_sign": {"agree": 2, "disagree": 0, "too_close_to_tell": 1}, "on_each_pair's_order": {"agree": 3, "disagree": 0}, "mean_difference": 0.0833, "mean_absolute_difference_as_percent_of_the_mean_size": 21.0, "mean_absolute_difference_in_changes_between_members_as_percent_of_their_mean_size": 18.1}}}, {"quantity": "the whole precursor's adsorption energy on the layer with one molecule missing, in eV", "methods_and_checks": ["Plane-wave PAW DFT on slabs in the DFT code. Learned potentials proposed the structures, r²SCAN+rVV10 converged them, and any other method is a single point on those. Energies have no zero-point terms. Each member has the fastest of its searched reactions, by transition-state theory at 250 °C and 10 Pa, so the sort can change along the series. A product can fall back until its by-product leaves, or until a further step uses it up, which is assumed to take a second. An H atom that splits off an arriving molecule on a metal is assumed not to return. The layer is one packing in a small periodic cell, on an ideal slab, and a missing molecule repeats in every cell. A real layer has a range of gaps, and boundaries and dirt, and can spread aside to make room. A co-reactant can also change it, as by hydrolysing a silane's remaining ligands. So these numbers don't say whether a real film grows. No barrier in a layer has been checked against a measurement. Forty cases on layers were searched again, from another seed and with twice the effort. In r²SCAN+rVV10, 76 bound states moved by 0.06 eV on average (5% of the binding), and three were lower by 0.2 to 0.9 eV. 126 reactions' tops moved by 0.15 eV (13% of their mean distance from the gas's level): 12 were lower by 0.2 to 1.3 eV, and 14 higher by 0.2 to 1.0. So the fastest rate at 250 °C moved over a hundredfold on 17 of 75 faces. Both searches share their potentials and their rules for sites, and can miss the same path. These are calculated steps on ideal slabs, and no forecast of whether or where a film grows, even where the methods agree. A rule that we built on such steps called 22 of 50 published cases of selective deposition rightly (44%), where always saying “no selectivity” gets 25."], "members": [{"member": "BuSH [butanethiol]", "r²SCAN+rVV10": -0.63, "rev-vdW-DF2": -0.59, "optB88-vdW": -0.91}, {"member": "SiMe₃(NMe₂) [(dimethylamino)trimethylsilane]", "r²SCAN+rVV10": -3.85, "rev-vdW-DF2": -3.29, "optB88-vdW": -3.39}, {"member": "aniline", "note": "No sound bound state of the whole precursor was found, but a pose reacted as DFT relaxed it."}], "agreement": {"margin": 0.1, "all methods": {"on_each_member's_sign": {"agree": 2, "disagree": 0}, "on_each_pair's_order": {"agree": 1, "disagree": 0}}, "rev-vdW-DF2 against r²SCAN+rVV10": {"on_each_member's_sign": {"agree": 2, "disagree": 0}, "on_each_pair's_order": {"agree": 1, "disagree": 0}, "mean_difference": 0.3, "mean_absolute_difference_as_percent_of_the_mean_size": 13.4, "mean_absolute_difference_in_changes_between_members_as_percent_of_their_mean_size": 16.1}, "optB88-vdW against r²SCAN+rVV10": {"on_each_member's_sign": {"agree": 2, "disagree": 0}, "on_each_pair's_order": {"agree": 1, "disagree": 0}, "mean_difference": 0.09, "mean_absolute_difference_as_percent_of_the_mean_size": 16.5, "mean_absolute_difference_in_changes_between_members_as_percent_of_their_mean_size": 23.0}}}, {"quantity": "the energy of the fastest reaction's top on the layer with one molecule missing, from the reactants, in eV", "methods_and_checks": ["Plane-wave PAW DFT on slabs in the DFT code. Learned potentials proposed the structures, r²SCAN+rVV10 converged them, and any other method is a single point on those. Energies have no zero-point terms. Each member has the fastest of its searched reactions, by transition-state theory at 250 °C and 10 Pa, so the sort can change along the series. A product can fall back until its by-product leaves, or until a further step uses it up, which is assumed to take a second. An H atom that splits off an arriving molecule on a metal is assumed not to return. The layer is one packing in a small periodic cell, on an ideal slab, and a missing molecule repeats in every cell. A real layer has a range of gaps, and boundaries and dirt, and can spread aside to make room. A co-reactant can also change it, as by hydrolysing a silane's remaining ligands. So these numbers don't say whether a real film grows. No barrier in a layer has been checked against a measurement. Forty cases on layers were searched again, from another seed and with twice the effort. In r²SCAN+rVV10, 76 bound states moved by 0.06 eV on average (5% of the binding), and three were lower by 0.2 to 0.9 eV. 126 reactions' tops moved by 0.15 eV (13% of their mean distance from the gas's level): 12 were lower by 0.2 to 1.3 eV, and 14 higher by 0.2 to 1.0. So the fastest rate at 250 °C moved over a hundredfold on 17 of 75 faces. Both searches share their potentials and their rules for sites, and can miss the same path. These are calculated steps on ideal slabs, and no forecast of whether or where a film grows, even where the methods agree. A rule that we built on such steps called 22 of 50 published cases of selective deposition rightly (44%), where always saying “no selectivity” gets 25."], "members": [{"member": "BuSH [butanethiol]", "note": "SiH₂(NEt₂)₂ → SiH(NEt₂)₂* + H*.", "r²SCAN+rVV10": 0.28, "rev-vdW-DF2": 0.91, "optB88-vdW": 0.76}, {"member": "SiMe₃(NMe₂) [(dimethylamino)trimethylsilane]", "note": "SiH₂(NEt₂)₂ → its products* (Si–H parted). It's taken to have no barrier, which DFT didn't test."}, {"member": "aniline", "note": "SiH₂(NEt₂)₂ → SiH(NEt₂)₂* + H*. Its top is a constrained structure, and no saddle.", "r²SCAN+rVV10": -3.86, "rev-vdW-DF2": -3.27, "optB88-vdW": -3.22}], "agreement": {"margin": 0.1, "all methods": {"on_each_member's_sign": {"agree": 2, "disagree": 0}, "on_each_pair's_order": {"agree": 1, "disagree": 0}}, "rev-vdW-DF2 against r²SCAN+rVV10": {"on_each_member's_sign": {"agree": 2, "disagree": 0}, "on_each_pair's_order": {"agree": 1, "disagree": 0}, "mean_difference": 0.61, "mean_absolute_difference_as_percent_of_the_mean_size": 29.5, "mean_absolute_difference_in_changes_between_members_as_percent_of_their_mean_size": 1.0}, "optB88-vdW against r²SCAN+rVV10": {"on_each_member's_sign": {"agree": 2, "disagree": 0}, "on_each_pair's_order": {"agree": 1, "disagree": 0}, "mean_difference": 0.56, "mean_absolute_difference_as_percent_of_the_mean_size": 27.1, "mean_absolute_difference_in_changes_between_members_as_percent_of_their_mean_size": 3.9}}}]}